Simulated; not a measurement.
{"material": "P6₂22 NbSi₂(0001) on P6₃/mmc BN(0001)", "family": "metals on semiconductors and insulators", "design": {"substrate": "BN", "film": "NbSi2", "fit": 1}, "method": "One abrupt interface between two stoichiometric slabs in vacuum, at 0 K, with the film strained to the substrate. Indices are on the axes of each space group's standard setting. Each crystal was relaxed beforehand in r²SCAN+rVV10 in VASP. The learned potential PET-MAD ranked its faces and endings, and with D3 chose the arrangement, and but for magnetic metals and some other magnets set the film's thinning and inner displacements and each slab's far face, which DFT holds as they are. r²SCAN+rVV10 in our DFT code (PAW, 480 eV, dipole correction) relaxed up to 6 Å on each side of the interface, and the same atoms of each slab alone, for up to three pairs of endings. The values are those of the pair with the highest work of separation less the cost of its two cuts, which is the potential's less what the bare slabs gain in DFT. Band edges are those of the unstrained bulk crystals in HSE06, plus any spin–orbit shift from r²SCAN in VASP, lined up by the atoms' potentials in each slab's middle, and followed to the interface along any field there.", "check_against_measurements": {"summary": "The barriers were compared with published measurements on 249 pairs, whatever face was measured and with a pair's two barriers related by its measured gap, and were 0.45 eV off for electrons and 0.53 for holes (root mean square), with the largest misses on wide gaps. Their differences between two substrates under one metal beat predicting none, though for electrons only narrowly without the gaps of over 5 eV, but those between two metals on one substrate didn't: they were 0.44 eV off against 0.38, though 70% of those measured at 0.2 eV or more had the right sign. The works were compared with those of 62 pairs, mostly from liquid drops on ceramics or glass and then raised by 28% (the median by which the solid metals' calculated surface energies exceed their liquids' measured surface tensions), and were 0.76 J/m² too high on average, most of all on nitrides, SiC and diamond, and their differences were worse than predicting none (1.04 against 0.54 J/m²). The dipole is unchecked. Where two metals' barriers were calculated to differ by 0.65 eV or more, the measured difference was typically a third of that, so a ranking of metals is the calculation's, and may not hold in real contacts. The 25 electron barriers that were calculated at 0.6 eV or less, with 1.5 eV or more for holes, were 0.5 eV too low on average. About a fifth of the library was added after this comparison: most of its magnets, ordered alloys and semimetals, every crystal of over 24 atoms, and those with Pr, Nd or a noble gas. Eleven electron barriers with those metals, seven of them Cr's, were then 0.77 eV off, or 0.43 without Cr on BN, which was 2.2 eV too low. Three more were stopped unfinished.", "properties": {"electron barrier": {"bar": "missed, with an error in a change of substrate of 0.63 eV, against a bar of 0.40 and 1.31 for predicting no change", "least_change_taken_as_resolved": "0.65 eV"}, "hole barrier": {"bar": "missed, with an error in a change of substrate of 0.80 eV, against a bar of 0.40 and 1.71 for predicting no change", "least_change_taken_as_resolved": "0.8 eV"}}, "failed": {"a barrier's change between two metals on one substrate": "an error of 0.44 eV, against a bar of 0.40 and 0.38 for predicting no change", "work of separation": "an error in a change of 1.04 J/m², against a bar of 0.45 and 0.54 for predicting no change"}}, "known_limit": "Against measurements of liquid metals on crystals with a gap, this method's works of separation did worse than predicting no change. They are those of ideal, clean faces, and can be many times the measured ones, above all on diamond, SiC and nitrides.", "warnings": ["Nothing tests how far the two crystals would react in time, or whether this interface could be grown. Other faces, endings or oxygen contents can give very different values."], "substrate": {"formula": "BN", "space_group": "P6_3/mmc", "lattice_lengths_A": [2.502, 2.502, 6.471], "face": "(0001)", "cells_in_the_ending": 1, "outer_planes_before_relaxing": "BN, BN at 3.2 Å", "on_the_relaxed_bare_face": "each element's outermost atom lies at a depth of 0.0 Å for N and 0.0 Å for B", "hse06_gap_eV": 5.52, "r2scan_rvv10_gap_without_spin_orbit_coupling_eV": 4.72, "spin_orbit_coupling_included": false, "bare_ionisation_energy_eV": 6.64, "bare_electron_affinity_eV": 1.13}, "film": {"formula": "NbSi2", "space_group": "P6_222", "lattice_lengths_A": [4.785, 4.785, 6.576], "face": "(0001)", "cells_in_the_ending": 1, "outer_planes_before_relaxing": "NbSi₂, NbSi₂ at 2.2 Å", "on_the_relaxed_bare_face": "each element's outermost atom lies at a depth of 0.0 Å for Si and 0.1 Å for Nb", "note": "The lattice lengths are the unstrained crystal's, and the bare levels the strained film's.", "bare_work_function_eV": 4.17}, "fit": "1 cell of NbSi₂(0001) on 4 of BN(0001), with [2-1-10] along [11-20], in 21.7 Å² and 66 atoms; the film is strained by +4.6% and +4.6% in the plane and −1.8% along its normal", "values": {"electron_barrier_eV": 2.49, "hole_barrier_eV": 3.03, "work_of_separation_J_per_m2": 0.49, "shortest_distance_across_A": 2.97, "interface_dipole_eV": 0.55}, "standard_errors": {}, "definitions": {"electron_barrier_eV": "The substrate's conduction edge less the Fermi level.", "hole_barrier_eV": "The Fermi level less the substrate's valence edge.", "work_of_separation_J_per_m2": "The energy to part the interface into two relaxed slabs, with the film still strained.", "shortest_distance_across_A": "The shortest distance between an atom of the substrate and one of the film.", "interface_dipole_eV": "How far joining raises the film's levels against the substrate's, from where a common vacuum level puts them."}, "search": ["the learned potential PET-MAD, with D3's dispersion, relaxed 32 placings, and has a work of separation of 0.52 J/m² for this one", "BN ends, before relaxing and in one cell of its face, in BN, BN at 3.2 Å", "NbSi₂ ends, before relaxing and in one cell of its face, in NbSi₂, NbSi₂ at 2.2 Å", "NbSi₂ is chiral, and the search may have laid it in either hand"], "other_endings": [], "bonding": "shortest distance across 2.97 Å (Nb–N, the film's atom first); contacts within 1.17 times their covalent radii and 0.7 Å of both atoms' shortest: none", "structure": {"cell_A": [[5.005, 0.0, 0.0], [-2.502, 4.334, 0.0], [0.0, 0.0, 44.8]], "symbols": "B N B N B N B N B N B N B N B N B N B N B N B N B N B N B N B N B N B N B N B N B N B N B N B N Nb Si Si Nb Si Si Nb Si Si Nb Si Si Nb Si Si Nb Si Si", "substrate_atoms": 48, "positions_from_the_learned_potential_A": [[0.02, 1.44, 7.26], [1.27, 0.72, 7.26], [1.24, 0.71, 10.59], [-0.01, 1.44, 10.59], [0.0, 1.44, 13.96], [1.25, 0.72, 13.96], [1.25, 0.72, 17.19], [0.0, 1.44, 17.19], [-0.01, 1.45, 20.54], [1.24, 0.73, 20.54], [1.21, 0.74, 23.92], [-0.05, 1.47, 24.11], [-1.23, 3.61, 7.26], [0.02, 2.89, 7.26], [-0.01, 2.88, 10.59], [-1.26, 3.6, 10.59], [-1.25, 3.61, 13.96], [0.0, 2.89, 13.96], [0.0, 2.89, 17.19], [-1.25, 3.61, 17.19], [-1.26, 3.62, 20.54], [-0.01, 2.9, 20.54], [-0.05, 2.92, 23.93], [-1.3, 3.64, 23.81], [2.52, 1.44, 7.26], [3.77, 0.72, 7.26], [3.74, 0.71, 10.59], [2.49, 1.44, 10.59], [2.5, 1.44, 13.96], [3.75, 0.72, 13.96], [3.75, 0.72, 17.19], [2.5, 1.44, 17.19], [2.49, 1.45, 20.54], [3.74, 0.73, 20.54], [3.69, 0.74, 23.93], [2.45, 1.47, 23.81], [1.27, 3.61, 7.26], [2.52, 2.89, 7.26], [2.49, 2.88, 10.59], [1.24, 3.6, 10.59], [1.25, 3.61, 13.96], [2.5, 2.89, 13.96], [2.5, 2.89, 17.19], [1.25, 3.61, 17.19], [1.24, 3.62, 20.54], [2.49, 2.9, 20.54], [2.45, 2.91, 23.84], [1.2, 3.64, 23.84], [-1.3, 3.64, 37.44], [1.17, 2.07, 37.53], [3.76, 0.88, 37.54], [1.2, 3.64, 35.42], [1.26, 0.78, 35.39], [3.65, 2.17, 35.39], [-0.05, 1.47, 33.26], [2.44, 2.85, 33.26], [2.46, 0.09, 33.26], [-1.3, 3.64, 31.12], [1.27, 2.16, 31.13], [3.63, 0.79, 31.13], [1.2, 3.64, 28.99], [1.24, 0.79, 28.98], [3.67, 2.16, 28.98], [-0.05, 1.47, 26.86], [2.59, 2.9, 26.91], [2.34, 0.06, 26.9]], "relaxed_positions_A": [[0.02, 1.44, 7.26], [1.27, 0.72, 7.26], [1.24, 0.71, 10.59], [-0.01, 1.44, 10.59], [0.0, 1.44, 13.96], [1.25, 0.72, 13.96], [1.25, 0.72, 17.19], [0.0, 1.44, 17.19], [-0.02, 1.45, 20.51], [1.23, 0.73, 20.51], [1.2, 0.74, 23.83], [-0.06, 1.47, 23.97], [-1.23, 3.61, 7.26], [0.02, 2.89, 7.26], [-0.01, 2.88, 10.59], [-1.26, 3.6, 10.59], [-1.25, 3.61, 13.96], [0.0, 2.89, 13.96], [0.0, 2.89, 17.19], [-1.25, 3.61, 17.19], [-1.27, 3.62, 20.51], [-0.02, 2.9, 20.51], [-0.06, 2.92, 23.83], [-1.31, 3.64, 23.74], [2.52, 1.44, 7.26], [3.77, 0.72, 7.26], [3.74, 0.71, 10.59], [2.49, 1.44, 10.59], [2.5, 1.44, 13.96], [3.75, 0.72, 13.96], [3.75, 0.72, 17.19], [2.5, 1.44, 17.19], [2.49, 1.45, 20.51], [3.74, 0.73, 20.51], [3.69, 0.75, 23.83], [2.44, 1.47, 23.75], [1.27, 3.61, 7.26], [2.52, 2.89, 7.26], [2.49, 2.88, 10.59], [1.24, 3.6, 10.59], [1.25, 3.61, 13.96], [2.5, 2.89, 13.96], [2.5, 2.89, 17.19], [1.25, 3.61, 17.19], [1.23, 3.62, 20.51], [2.49, 2.9, 20.51], [2.44, 2.92, 23.78], [1.19, 3.64, 23.76], [-1.29, 3.63, 37.51], [1.18, 2.07, 37.6], [3.77, 0.87, 37.6], [1.21, 3.63, 35.49], [1.27, 0.77, 35.46], [3.66, 2.16, 35.46], [-0.04, 1.47, 33.33], [2.45, 2.85, 33.33], [2.47, 0.09, 33.33], [-1.29, 3.63, 31.17], [1.28, 2.15, 31.17], [3.64, 0.78, 31.17], [1.21, 3.64, 28.99], [1.28, 0.82, 29.02], [3.64, 2.12, 29.02], [-0.04, 1.46, 26.93], [2.66, 2.89, 26.89], [2.28, 0.06, 26.9]], "largest_force_eV_per_A": 0.037}, "run_times": ["structure search with the learned potential PET-MAD and D3 (66 atoms): 279 s on 16 vCPUs (AMD EPYC).", "r²SCAN+rVV10 potentials and edges of a bulk crystal in our DFT code (4 atoms): 3 s on 16 vCPUs (AMD EPYC).", "HSE06 band edges of a bulk crystal in our DFT code (4 atoms): 4 s on 16 vCPUs (AMD EPYC).", "r²SCAN+rVV10 relaxation of a slab in our DFT code, 3 runs (18 to 66 atoms): 31 to 168 s each on 16 vCPUs (AMD EPYC, Intel Xeon).", "r²SCAN+rVV10 single point of a slab in our DFT code, 3 runs (18 to 66 atoms): 11 to 119 s each on 16 vCPUs (AMD EPYC, Intel Xeon)."]}